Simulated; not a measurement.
{"series": "Ordered monolayers: R = undec-10-enyl; bare Cu(100); 4.51 molecules per nm²", "what_changes": "the head", "about": "These values are gathered from the members' own records, and the series may have further members that aren't given here. A pair of members is compared in the methods that have both. The methods disagree on it if two put it in opposite orders, each by more than any stated margin, and it's otherwise too close to tell if one is within that margin. Signs are counted likewise. A percentage is null where the mean size is within the margin. Agreement between methods doesn't show that they're right.", "quantities": [{"quantity": "the energy of the equation, per molecule, in eV", "methods_and_checks": ["Plane-wave PAW DFT in VASP 6.6.1, at 0 K with no vibrations. rev-vdW-DF2 relaxed the structures, and r²SCAN+rVV10, optB88-vdW and BEEF-vdW are single points on those. These calculations missed our marks against measured monolayers, as their changes of work function are off by 69 to 87%, mostly too negative, and their energies are unchecked. A second, harder search of 55 random layers found a packing over 0.1 eV lower for 3 of them, by up to 0.3 eV (16%). It moved their changes of work function, which depend strongly on the packing, by about 0.14 eV (12%) on average, and by up to 1.6 eV."], "members": [{"member": "R–COOH → RCOO* + ½ H₂", "rev-vdW-DF2": -1.74, "r²SCAN+rVV10": -2.01, "optB88-vdW": -2.2, "BEEF-vdW": -1.39}, {"member": "R–PO(OH)₂ → RPO₃H* + ½ H₂", "rev-vdW-DF2": -2.53, "r²SCAN+rVV10": -2.88, "optB88-vdW": -3.03, "BEEF-vdW": -1.93}, {"member": "R–SH → RS* + ½ H₂", "rev-vdW-DF2": -2.26, "r²SCAN+rVV10": -2.55, "optB88-vdW": -2.55, "BEEF-vdW": -1.73}], "agreement": {"margin": 0.1, "all methods": {"on_each_member's_sign": {"agree": 3, "disagree": 0}, "on_each_pair's_order": {"agree": 3, "disagree": 0}}, "r²SCAN+rVV10 against rev-vdW-DF2": {"on_each_member's_sign": {"agree": 3, "disagree": 0}, "on_each_pair's_order": {"agree": 3, "disagree": 0}, "mean_difference": -0.303, "mean_absolute_difference_as_percent_of_the_mean_size": 13.9, "mean_absolute_difference_in_changes_between_members_as_percent_of_their_mean_size": 10.1}, "optB88-vdW against rev-vdW-DF2": {"on_each_member's_sign": {"agree": 3, "disagree": 0}, "on_each_pair's_order": {"agree": 3, "disagree": 0}, "mean_difference": -0.417, "mean_absolute_difference_as_percent_of_the_mean_size": 19.1, "mean_absolute_difference_in_changes_between_members_as_percent_of_their_mean_size": 26.6}, "BEEF-vdW against rev-vdW-DF2": {"on_each_member's_sign": {"agree": 3, "disagree": 0}, "on_each_pair's_order": {"agree": 3, "disagree": 0}, "mean_difference": 0.493, "mean_absolute_difference_as_percent_of_the_mean_size": 22.7, "mean_absolute_difference_in_changes_between_members_as_percent_of_their_mean_size": 31.6}}}, {"quantity": "the change of work function, in eV", "methods_and_checks": ["Plane-wave PAW DFT in VASP 6.6.1, at 0 K with no vibrations. rev-vdW-DF2 relaxed the structures, and r²SCAN+rVV10, optB88-vdW and BEEF-vdW are single points on those. These calculations missed our marks against measured monolayers, as their changes of work function are off by 69 to 87%, mostly too negative, and their energies are unchecked. A second, harder search of 55 random layers found a packing over 0.1 eV lower for 3 of them, by up to 0.3 eV (16%). It moved their changes of work function, which depend strongly on the packing, by about 0.14 eV (12%) on average, and by up to 1.6 eV."], "members": [{"member": "R–COOH → RCOO* + ½ H₂", "rev-vdW-DF2": -0.41, "r²SCAN+rVV10": -0.43, "optB88-vdW": -0.38, "BEEF-vdW": -0.23}, {"member": "R–PO(OH)₂ → RPO₃H* + ½ H₂", "rev-vdW-DF2": -0.59, "r²SCAN+rVV10": -0.59, "optB88-vdW": -0.57, "BEEF-vdW": -0.41}, {"member": "R–SH → RS* + ½ H₂", "rev-vdW-DF2": -1.56, "r²SCAN+rVV10": -1.6, "optB88-vdW": -1.52, "BEEF-vdW": -1.39}], "agreement": {"margin": 0.3, "all methods": {"on_each_member's_sign": {"agree": 2, "disagree": 0, "too_close_to_tell": 1}, "on_each_pair's_order": {"agree": 2, "disagree": 0, "too_close_to_tell": 1}}, "r²SCAN+rVV10 against rev-vdW-DF2": {"on_each_member's_sign": {"agree": 3, "disagree": 0}, "on_each_pair's_order": {"agree": 2, "disagree": 0, "too_close_to_tell": 1}, "mean_difference": -0.02, "mean_absolute_difference_as_percent_of_the_mean_size": 2.3, "mean_absolute_difference_in_changes_between_members_as_percent_of_their_mean_size": 3.5}, "optB88-vdW against rev-vdW-DF2": {"on_each_member's_sign": {"agree": 3, "disagree": 0}, "on_each_pair's_order": {"agree": 2, "disagree": 0, "too_close_to_tell": 1}, "mean_difference": 0.03, "mean_absolute_difference_as_percent_of_the_mean_size": 3.5, "mean_absolute_difference_in_changes_between_members_as_percent_of_their_mean_size": 1.7}, "BEEF-vdW against rev-vdW-DF2": {"on_each_member's_sign": {"agree": 2, "disagree": 0, "too_close_to_tell": 1}, "on_each_pair's_order": {"agree": 2, "disagree": 0, "too_close_to_tell": 1}, "mean_difference": 0.177, "mean_absolute_difference_as_percent_of_the_mean_size": 20.7, "mean_absolute_difference_in_changes_between_members_as_percent_of_their_mean_size": 0.9}}}]}